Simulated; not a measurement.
{"property": "segregation of a dopant, solute or vacancy to a planar fault", "host": "Al", "host_structure": "fcc", "fault": "top of the slip by 1/6[1 1 -2] on (1 1 1)", "guest": "Zr on a site of Al", "series": ["Guests on sites of Al at the top of the slip by 1/6[1 1 -2] on (1 1 1) in fcc Al"], "definition": "A segregation energy is that of the cell with the guest at a site, less that with it at the reference, 10.4 Å from the fault's middle. A negative one means that the fault binds the guest. The crystal has slipped by 0.62 of the vector, where its energy is highest, so a negative one lowers the barrier to slip.", "method": "r²SCAN, with plane waves and PAW, in a fixed periodic cell of 120 sites, in which the faults lie 23 Å apart and the guest 9.8 Å from its images. The learned potential PET-MAD, which knows no charge, relaxed 15 starts, with the guest or its neighbours pushed off each site. r²SCAN relaxed every atom, from each ideal site, keeping each start's symmetry, with each atomic plane's centre held sideways. The plane waves faded out smoothly about a cutoff of 300 eV, with Gaussian smearing of 0.2 eV, and energies are taken to zero width. It was relaxed on 4×4×2 k-points, and its energy is on 10×10×3. The DFT code's search for lower electronic states ran on each final structure, on the coarser mesh, and included magnetic ones. PBEsol and RPBE repeated the main sites as single points on r²SCAN's structures, at 300 and 300 eV. The structures were scaled by 1.005 for PBEsol and 1.018 for RPBE, which brings the pure host to that functional's own volume. There is no spin–orbit coupling, and no vibration or temperature. Neighbours are listed out to 3.45 Å, or to 1.22 times the nearest one's distance if that is more.", "known_errors": "These segregation energies haven't been checked against measurements. Wider or longer cells, or denser k-meshes, moved the energies of ten substitutional solutes in nonmagnetic elemental metals by 0.005 eV (5%) on average, and at most by 0.02. Larger cells weren't tried in compounds. A search with three times the starts and no symmetry changed one of 13 cases drawn at random, none of them an interstitial, by over 0.01 eV. That was Ni in TiN, by 0.06, which can leave its site in several directions. A metal's expansion is an estimate, corrected by the finer mesh's stress and a guessed stiffness, and can differ by 0.05 Å from its relaxed structure's.", "segregation_energy_on_the_site_nearest_the_fault's_middle_eV": {"r2SCAN": -0.253, "PBEsol": -0.159, "RPBE": -0.153}, "agreement": "The methods agree on the sign. They span 0.1, or 53% of their mean size.", "sites": [{"height_ang": -1.19, "segregation_energy_eV": {"r2SCAN": -0.253, "PBEsol": -0.159, "RPBE": -0.153}, "r2SCAN": {"without_the_guest": {"neighbours_ang": "2 Al at 2.783, 6 Al at 2.825, 3 Al at 2.832, 1 Al at 3.283"}, "neighbours_ang": "2 Al at 2.811, 2 Al at 2.864, 2 Al at 2.887, 2 Al at 2.899, 2 Al at 2.937, 1 Al at 2.946, 1 Al at 3.101, 1 Al at 3.373", "move_off_the_site_ang": 0.14, "segregation_on_the_coarser_mesh_eV": -0.217}}, {"height_ang": -3.51, "segregation_energy_eV": {"r2SCAN": -0.075, "PBEsol": -0.025, "RPBE": -0.018}, "r2SCAN": {"without_the_guest": {"neighbours_ang": "9 Al at 2.824, 3 Al at 2.832"}, "neighbours_ang": "1 Al at 2.852, 2 Al at 2.859, 4 Al at 2.869, 2 Al at 2.872, 3 Al at 2.897", "move_off_the_site_ang": 0.06, "segregation_on_the_coarser_mesh_eV": -0.066}}, {"height_ang": -5.82, "segregation_energy_eV": {"r2SCAN": 0.046}, "r2SCAN": {"without_the_guest": {"neighbours_ang": "12 Al at 2.825"}, "neighbours_ang": "7 Al at 2.863, 2 Al at 2.867, 3 Al at 2.873", "move_off_the_site_ang": 0.01, "segregation_on_the_coarser_mesh_eV": 0.028}}, {"height_ang": -8.12, "segregation_energy_eV": {"r2SCAN": -0.006}, "r2SCAN": {"without_the_guest": {"neighbours_ang": "12 Al at 2.826"}, "neighbours_ang": "8 Al at 2.866, 4 Al at 2.869", "move_off_the_site_ang": 0.0, "segregation_on_the_coarser_mesh_eV": -0.007}}, {"height_ang": -10.43, "role": "the reference", "stands_at_eV": 0.0, "r2SCAN": {"without_the_guest": {"neighbours_ang": "12 Al at 2.826"}, "neighbours_ang": "5 Al at 2.865, 7 Al at 2.869", "move_off_the_site_ang": 0.01}}], "change_in_the_fault's_energy_for_each_percent_of_those_sites_mJ_per_m2": {"about": "It's an estimate for dilute guests spread at random, with no segregation. One part sums the energies on the 6 atomic planes of Al nearest the fault, and is uncertain by about 0.8, from the reference alone. The other is from the fault's own stress, as each per cent changes the lattice by +0.192%, taken as alike along all axes.", "r2SCAN": -13.2, "its_parts": {"from_the_sites": -13.1, "from_the_lattice": -0.1}}, "relaxation_volume_at_the_reference_from_the_cell's_pressure_r2SCAN_ang3": 9.2, "clean_fault_r2SCAN": {"energy_mJ_per_m2": 218, "expansion_along_the_normal_ang": 0.09, "volume_for_each_site_ang3": 16.02}, "perfect_crystal_r2SCAN": {"space_group": "Fm-3m (225)", "unstrained_cell_to_which_the_indices_refer": {"a_ang": 3.995, "b_ang": 3.995, "c_ang": 3.995, "alpha": 90.0, "beta": 90.0, "gamma": 90.0}, "bulk_modulus_at_fixed_shape_and_sites_GPa": 92}, "structures_r2SCAN": {"about": "The atoms are those nearest the guest, in Å from it, with z along the fault's normal.", "cell_ang": [[8.475, -4.893, 0.0], [0.0, 9.786, 0.0], [-0.537, 1.321, 23.177]], "at_a_height_of_-1.19_ang": ["Zr 0.000 0.000 0.000", "Al -0.573 1.415 2.361", "Al 0.938 -1.205 2.361", "Al 1.438 -2.474 -0.117", "Al -1.422 2.483 -0.118", "Al -1.430 -2.503 -0.165", "Al -2.882 0.013 -0.166", "Al 1.445 2.508 -0.167", "Al 2.894 -0.003 -0.167", "Al 0.005 1.634 -2.441", "Al 1.416 -0.813 -2.442", "Al -1.411 -0.815 -2.454", "Al -1.885 -1.091 2.208", "Al 2.223 1.284 2.187", "Al -2.840 1.655 -2.476", "Al 0.013 -3.287 -2.476", "Al 2.852 1.648 -2.485", "Al -0.531 -3.595 2.272", "Al -3.380 1.338 2.270", "Al 3.724 -1.124 2.271", "Al 0.889 3.788 2.272", "Al -0.531 -0.307 4.609", "Al 2.312 -3.599 2.272", "Al -1.960 3.804 2.270", "Al 0.010 -4.883 -0.146", "Al -4.224 2.451 -0.147", "Al -1.405 4.063 -2.476", "Al 2.817 -3.249 -2.475", "Al -2.802 -3.259 -2.494", "Al 4.239 -0.799 -2.489"], "at_the_reference": ["Zr 0.000 0.000 0.000", "Al -1.431 -2.480 0.007", "Al 1.436 -2.478 0.005", "Al -2.864 0.002 0.005", "Al -1.428 2.483 0.005", "Al -1.429 -0.824 -2.345", "Al 1.433 -0.824 -2.344", "Al 1.437 2.482 0.004", "Al 2.868 0.002 0.006", "Al 0.003 1.654 -2.343", "Al 0.003 -1.649 2.347", "Al -1.426 0.827 2.348", "Al 1.432 0.826 2.348", "Al 0.003 -3.280 -2.321", "Al -2.839 1.643 -2.322", "Al -2.840 -1.640 2.328", "Al 2.846 1.644 -2.321", "Al 2.845 -1.640 2.329", "Al 0.003 3.284 2.328", "Al -4.235 -2.445 0.006", "Al 0.003 -4.891 0.006", "Al -4.234 2.449 0.005", "Al -2.811 -3.262 -2.325", "Al -1.416 4.069 -2.326", "Al 2.817 -3.261 -2.326", "Al 4.236 -0.804 -2.326", "Al 1.422 -4.065 2.335", "Al -4.231 0.807 2.334", "Al -2.810 3.265 2.334", "Al 2.816 3.266 2.333"]}, "run_times": ["r²SCAN relaxation of the perfect crystal, in the DFT code (1 atoms): 9 s on 8 vCPUs (AMD EPYC).", "r²SCAN single points of the perfect crystal, in the DFT code (10 atoms): 59 s on 8 vCPUs (AMD EPYC).", "r²SCAN relaxations and single points along a slip, in the DFT code, 2 runs (10 atoms): 62 to 598 s each on 16 vCPUs (AMD EPYC).", "a search of a guest's sites and forms on the learned potential PET-MAD (120 atoms): 47 s on 16 vCPUs (Intel Xeon).", "r²SCAN runs of the wide cell without a guest, in the DFT code, 2 runs (120 atoms): 187 to 200 s each on 16 vCPUs (AMD EPYC, Intel Xeon 6975P-C).", "r²SCAN relaxation and single point of a guest at one site, in the DFT code, 5 runs (120 atoms): 787 to 1,280 s each on 16 vCPUs (AMD EPYC 9755, Intel Xeon 6975P-C).", "PBEsol search for the perfect crystal's volume, in the DFT code (1 atoms): 4 s on 8 vCPUs (AMD EPYC).", "PBEsol single points on r²SCAN's structures, in the DFT code, 3 runs (120 atoms): 514 to 839 s each on 16 vCPUs (Intel Xeon, Intel Xeon Platinum 8488C).", "RPBE search for the perfect crystal's volume, in the DFT code (1 atoms): 5 s on 8 vCPUs (AMD EPYC).", "RPBE single points on r²SCAN's structures, in the DFT code, 3 runs (120 atoms): 499 to 560 s each on 16 vCPUs (AMD EPYC 9755, Intel Xeon)."]}